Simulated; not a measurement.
{"series": "Adsorption of Pt(MeCp)Me3 on monoclinic HfO₂(-111)", "what_changes": "how the surface is ended", "about": "These values are gathered from the members' own records, and the series may have further members that aren't given here. A pair of members is compared in the methods that have both. The methods disagree on it if two put it in opposite orders, each by more than any stated margin, and it's otherwise too close to tell if one is within that margin. Signs are counted likewise. A percentage is null where the mean size is within the margin. Agreement between methods doesn't show that they're right.", "quantities": [{"quantity": "adsorption energy, in eV", "methods_and_checks": ["Plane-wave PAW DFT, with one adsorbate in a periodic slab's cell. A learned potential proposed the poses, r²SCAN+rVV10 relaxed the best, and the other functionals took its lowest structure, which they relaxed again on metals and left as it was elsewhere, so another form may be lower in them. Each value is for the lowest structure found in which the adsorbate stays whole, counted from the clean slab and the free adsorbate, and is negative for binding. A member that reacted in every start, or in effect in its lowest structure, is missing. Reactions weren't searched for and no barrier was calculated, so a member with no remark on a lower product may be only metastable too. Members can also differ in their cell, as each one's coverage shows, and unlike surfaces in their slab's thickness and in how fully they're ended."], "members": [{"member": "bare monoclinic HfO₂(-111)", "note": "0.8 per nm²; C bonded to the surface's Hf at 2.89 Å; its class is unchecked against measurements", "r²SCAN+rVV10": -1.14, "rev-vdW-DF2": -0.86, "RPBE-D3": -0.96, "HSE06-D3": -1.33, "ωB97M-V": -1.2}, {"member": "chlorinated monoclinic HfO₂(-111), with 2.3 terminal Cl and 6.9 bridging Cl per nm²", "note": "0.8 per nm²; no bond to the surface; its class is unchecked against measurements", "r²SCAN+rVV10": -0.61, "rev-vdW-DF2": -0.53, "RPBE-D3": -0.62, "HSE06-D3": -0.79, "ωB97M-V": -0.72}, {"member": "fluorinated monoclinic HfO₂(-111), with 18.3 F per nm²", "note": "0.8 per nm²; H partly bonded to the surface's Hf at 2.52 Å, with 1 Hf–F bond of the slab opened; counted from a metastable form of the clean slab; its class is unchecked against measurements", "r²SCAN+rVV10": -0.77, "rev-vdW-DF2": -0.56, "RPBE-D3": -0.62, "HSE06-D3": -0.94, "ωB97M-V": -0.79}, {"member": "hydroxylated monoclinic HfO₂(-111), with 2.3 terminal OH and 2.3 bridging OH per nm²", "note": "0.8 per nm²; H partly bonded to the surface's Hf at 2.45 Å; its class is unchecked against measurements", "r²SCAN+rVV10": -1.03, "rev-vdW-DF2": -0.75, "RPBE-D3": -0.9, "HSE06-D3": -1.2, "ωB97M-V": -1.09}, {"member": "hydroxylated monoclinic HfO₂(-111), with 2.3 terminal OH, 2.3 bridging OH and 2.3 H₂O per nm²", "note": "0.8 per nm²; C partly bonded to the surface's Hf at 3.03 Å; its class is unchecked against measurements", "r²SCAN+rVV10": -0.83, "rev-vdW-DF2": -0.63, "RPBE-D3": -0.73, "HSE06-D3": -0.93, "ωB97M-V": -0.86}], "agreement": {"margin": 0.05, "all methods": {"on_each_member's_sign": {"agree": 5, "disagree": 0}, "on_each_pair's_order": {"agree": 8, "disagree": 0, "too_close_to_tell": 2}}, "rev-vdW-DF2 against r²SCAN+rVV10": {"on_each_member's_sign": {"agree": 5, "disagree": 0}, "on_each_pair's_order": {"agree": 9, "disagree": 0, "too_close_to_tell": 1}, "mean_difference": 0.21, "mean_absolute_difference_as_percent_of_the_mean_size": 24.0, "mean_absolute_difference_in_changes_between_members_as_percent_of_their_mean_size": 36.4}, "RPBE-D3 against r²SCAN+rVV10": {"on_each_member's_sign": {"agree": 5, "disagree": 0}, "on_each_pair's_order": {"agree": 9, "disagree": 0, "too_close_to_tell": 1}, "mean_difference": 0.11, "mean_absolute_difference_as_percent_of_the_mean_size": 13.0, "mean_absolute_difference_in_changes_between_members_as_percent_of_their_mean_size": 32.6}, "HSE06-D3 against r²SCAN+rVV10": {"on_each_member's_sign": {"agree": 5, "disagree": 0}, "on_each_pair's_order": {"agree": 9, "disagree": 0, "too_close_to_tell": 1}, "mean_difference": -0.162, "mean_absolute_difference_as_percent_of_the_mean_size": 18.5, "mean_absolute_difference_in_changes_between_members_as_percent_of_their_mean_size": 14.4}, "ωB97M-V against r²SCAN+rVV10": {"on_each_member's_sign": {"agree": 5, "disagree": 0}, "on_each_pair's_order": {"agree": 10, "disagree": 0}, "mean_difference": -0.056, "mean_absolute_difference_as_percent_of_the_mean_size": 6.4, "mean_absolute_difference_in_changes_between_members_as_percent_of_their_mean_size": 15.9}}}]}